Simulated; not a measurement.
{"material": "P2₁2₁2₁ BaSiO₃(001) on F-43m BAs(110)", "family": "junctions of semiconductors and insulators", "design": {"substrate": "BAs", "film": "BaSiO3", "fit": 1}, "method": "One abrupt interface between two stoichiometric slabs in vacuum, at 0 K, with the film strained to the substrate. Indices are on the axes of each space group's standard setting. Each crystal was relaxed beforehand in r²SCAN+rVV10 in VASP. The learned potential PET-MAD ranked its faces and endings, and with D3 chose the arrangement, and but for magnetic metals and some other magnets set the film's thinning and inner displacements and each slab's far face, which DFT holds as they are. r²SCAN+rVV10 in our DFT code (PAW, 480 eV, dipole correction) relaxed up to 6 Å on each side of the interface, and the same atoms of each slab alone, for up to three pairs of endings. The values are those of the pair with the highest work of separation less the cost of its two cuts, which is the potential's less what the bare slabs gain in DFT. Band edges are those of the unstrained bulk crystals in HSE06, plus any spin–orbit shift from r²SCAN in VASP, lined up by the atoms' potentials in each slab's middle, and followed to the interface along any field there.", "check_against_measurements": {"summary": "The valence offsets were compared with published measurements on 103 pairs, whatever face was measured, and the conduction offsets on 40, many of them derived from measured gaps. They were 0.91 and 0.93 eV off (root mean square). Half of the valence offsets were within 0.38 eV, but 19 missed by over 1 eV, and the worst by 3.9 eV. Sorted afterwards, those with a face that is said to be made neutral by a partly filled plane, or with a warning of a field, did no better than predicting no change, and those with a gap of over 6 eV were about 1.2 eV off. The work and the dipole are unchecked. About a fifth of the library was added after this comparison: most of its magnets, ordered alloys and semimetals, every crystal of over 24 atoms, and those with Pr, Nd or a noble gas.", "properties": {"valence offset": {"bar": "missed, with a mean error in a change of 0.92 eV, against a bar of 0.35 and 1.76 for predicting no change", "least_change_taken_as_resolved": "0.95 eV"}, "conduction offset": {"bar": "missed, with a mean error in a change of 0.70 eV, against a bar of 0.35 and 1.42 for predicting no change", "least_change_taken_as_resolved": "0.95 eV"}}}, "known_limit": "Our DFT code often warns that a k-mesh, which is shifted off Γ, lacks the crystal's symmetry. For 107 bulk crystals with that warning, the HSE06 gaps were within 0.1 eV of VASP's. Its effect on the slabs is untested.", "warnings": ["Nothing tests how far the two crystals would react in time, or whether this interface could be grown. Other faces, endings or oxygen contents can give very different values."], "substrate": {"formula": "BAs", "space_group": "F-43m", "lattice_lengths_A": [4.78, 4.78, 4.78], "face": "(110)", "cells_in_the_ending": 1, "outer_planes_before_relaxing": "BAs, BAs at 1.7 Å", "on_the_relaxed_bare_face": "each element's outermost atom lies at a depth of 0.0 Å for As and 0.5 Å for B", "hse06_gap_eV": 1.75, "r2scan_rvv10_gap_without_spin_orbit_coupling_eV": 1.34, "spin_orbit_coupling_included": true, "bare_ionisation_energy_eV": 5.45, "bare_electron_affinity_eV": 3.69}, "film": {"formula": "BaSiO3", "space_group": "P2_12_12_1", "lattice_lengths_A": [4.569, 5.577, 12.419], "face": "(001)", "cells_in_the_ending": 1, "outer_planes_before_relaxing": "O, Ba at 0.3 Å, SiO at 1.0 Å, O at 1.5 Å", "on_the_relaxed_bare_face": "each element's outermost atom lies at a depth of 0.0 Å for O, 0.3 Å for Ba and 1.0 Å for Si", "note": "The lattice lengths are the unstrained crystal's, and the bare levels the strained film's.", "hse06_gap_eV": 6.46, "r2scan_rvv10_gap_without_spin_orbit_coupling_eV": 5.34, "spin_orbit_coupling_included": true, "bare_ionisation_energy_eV": 6.51, "bare_electron_affinity_eV": 0.05}, "fit": "3 cells of BaSiO₃(001) on 5 of BAs(110), with [100] along [001], in 80.8 Å² and 230 atoms; the film is strained by +4.6% and +1.0% in the plane and −1.8% along its normal", "values": {"valence_offset_eV": -3.21, "conduction_offset_eV": 1.5, "work_of_separation_J_per_m2": 0.68, "shortest_distance_across_A": 1.44, "interface_dipole_eV": -2.14, "alignment": "straddling (type I), with the lower conduction edge in BAs and the higher valence edge in BAs"}, "standard_errors": {}, "definitions": {"valence_offset_eV": "The film's valence edge less the substrate's.", "conduction_offset_eV": "The film's conduction edge less the substrate's.", "work_of_separation_J_per_m2": "The energy to part the interface into two relaxed slabs, with the film still strained.", "shortest_distance_across_A": "The shortest distance between an atom of the substrate and one of the film.", "interface_dipole_eV": "How far joining raises the film's levels against the substrate's, from where a common vacuum level puts them."}, "search": ["the learned potential PET-MAD, with D3's dispersion, relaxed 32 placings, and has a work of separation of 0.76 J/m² for this one", "BAs ends, before relaxing and in one cell of its face, in BAs, BAs at 1.7 Å", "BaSiO₃ ends, before relaxing and in one cell of its face, in O, Ba at 0.3 Å, SiO at 1.0 Å, O at 1.5 Å", "BaSiO₃ is chiral, and the search may have laid it in either hand"], "other_endings": [], "bonding": "shortest distance across 1.44 Å (O–B, the film's atom first); contacts within 1.17 times their covalent radii and 0.7 Å of both atoms' shortest: O–B 1.2 per nm² at 1.44 Å, Ba–As 6.2 per nm² at 3.20–3.56 Å", "structure": {"cell_A": [[0.0, 4.78, 0.0], [-16.901, 0.0, 0.0], [0.0, 0.0, 53.76]], "symbols": "B As B As B As B As B As B As B As B As B As B As B As B As B As B As B As B As B As B As B As B As B As B As B As B As B As B As B As B As B As B As B As B As B As B As B As B As B As B As B As B As B As B As B As B As B As B As B As B As B As B As B As B As B As B As B As B As B As B As B As B As B As B As B As B As B As B As B As B As B As B As O Ba O Si O O Si O Ba O O Ba O Si O O Si O Ba O O Ba O Si O O Si O Ba O O Ba O Si O O Si O Ba O O Ba O Si O O Si O Ba O O Ba O Si O O Si O Ba O O Ba O Si O O Si O Ba O O Ba O Si O O Si O Ba O O Ba O Si O O Si O Ba O", "substrate_atoms": 140, "positions_from_the_learned_potential_A": [[-11.83, 2.12, 7.09], [-13.52, 1.12, 6.57], [-13.52, 4.78, 8.39], [-11.83, 3.61, 8.41], [-11.83, 2.38, 10.11], [-13.52, 1.19, 10.09], [-13.52, 0.0, 11.79], [-11.83, 3.59, 11.79], [-11.83, 2.39, 13.48], [-13.52, 1.2, 13.48], [-13.52, 0.0, 15.17], [-11.83, 3.59, 15.17], [-11.83, 2.39, 16.86], [-13.52, 1.2, 16.86], [-13.52, 4.78, 18.55], [-11.83, 3.59, 18.55], [-11.83, 2.39, 20.24], [-13.52, 1.2, 20.24], [-13.52, 0.0, 21.93], [-11.83, 3.59, 21.93], [-11.83, 2.39, 23.62], [-13.52, 1.2, 23.62], [-13.52, 4.77, 25.29], [-11.83, 3.58, 25.3], [-11.82, 2.39, 26.99], [-13.51, 1.22, 26.99], [-13.51, 4.54, 28.36], [-11.83, 3.5, 28.79], [-8.45, 2.12, 7.09], [-10.14, 1.12, 6.57], [-10.14, 4.78, 8.39], [-8.45, 3.61, 8.41], [-8.45, 2.38, 10.11], [-10.14, 1.19, 10.09], [-10.14, 0.0, 11.79], [-8.45, 3.59, 11.79], [-8.45, 2.39, 13.48], [-10.14, 1.2, 13.48], [-10.14, 0.0, 15.17], [-8.45, 3.59, 15.17], [-8.45, 2.39, 16.86], [-10.14, 1.2, 16.86], [-10.14, 4.78, 18.55], [-8.45, 3.59, 18.55], [-8.45, 2.39, 20.24], [-10.14, 1.2, 20.24], [-10.14, 0.0, 21.93], [-8.45, 3.59, 21.93], [-8.45, 2.39, 23.62], [-10.14, 1.2, 23.62], [-10.14, 4.77, 25.29], [-8.44, 3.57, 25.31], [-8.43, 2.38, 26.99], [-10.14, 1.22, 26.98], [-10.15, 4.51, 28.31], [-8.48, 3.51, 28.71], [-5.07, 2.12, 7.09], [-6.76, 1.12, 6.57], [-6.76, 4.78, 8.39], [-5.07, 3.61, 8.41], [-5.07, 2.38, 10.11], [-6.76, 1.19, 10.09], [-6.76, 0.0, 11.79], [-5.07, 3.59, 11.79], [-5.07, 2.39, 13.48], [-6.76, 1.2, 13.48], [-6.76, 0.0, 15.17], [-5.07, 3.59, 15.17], [-5.07, 2.39, 16.86], [-6.76, 1.2, 16.86], [-6.76, 4.78, 18.55], [-5.07, 3.59, 18.55], [-5.07, 2.39, 20.24], [-6.76, 1.2, 20.24], [-6.76, 0.0, 21.93], [-5.07, 3.59, 21.93], [-5.07, 2.39, 23.62], [-6.76, 1.2, 23.62], [-6.76, 0.01, 25.36], [-5.08, 3.57, 25.31], [-5.09, 2.39, 27.02], [-6.76, 1.19, 27.12], [-6.78, 4.75, 28.91], [-5.05, 3.53, 28.76], [-1.69, 2.12, 7.09], [-3.38, 1.12, 6.57], [-3.38, 4.78, 8.39], [-1.69, 3.61, 8.41], [-1.69, 2.38, 10.11], [-3.38, 1.19, 10.09], [-3.38, 0.0, 11.79], [-1.69, 3.59, 11.79], [-1.69, 2.39, 13.48], [-3.38, 1.2, 13.48], [-3.38, 0.0, 15.17], [-1.69, 3.59, 15.17], [-1.69, 2.39, 16.86], [-3.38, 1.2, 16.86], [-3.38, 4.78, 18.55], [-1.69, 3.59, 18.55], [-1.69, 2.39, 20.24], [-3.38, 1.2, 20.24], [-3.38, 0.0, 21.93], [-1.69, 3.59, 21.93], [-1.69, 2.39, 23.62], [-3.38, 1.2, 23.62], [-3.39, 4.77, 25.29], [-1.7, 3.58, 25.29], [-1.7, 2.39, 26.96], [-3.39, 1.23, 26.98], [-3.38, 4.51, 28.31], [-1.68, 3.51, 28.75], [-15.21, 2.12, 7.09], [-0.0, 1.12, 6.57], [-0.0, 4.78, 8.39], [-15.21, 3.61, 8.41], [-15.21, 2.38, 10.11], [-16.9, 1.19, 10.09], [0.0, 0.0, 11.79], [-15.21, 3.59, 11.79], [-15.21, 2.39, 13.48], [0.0, 1.2, 13.48], [0.0, 0.0, 15.17], [-15.21, 3.59, 15.17], [-15.21, 2.39, 16.86], [0.0, 1.2, 16.86], [0.0, 4.78, 18.55], [-15.21, 3.59, 18.55], [-15.21, 2.39, 20.24], [0.0, 1.2, 20.24], [0.0, 0.0, 21.93], [-15.21, 3.59, 21.93], [-15.21, 2.39, 23.62], [0.0, 1.2, 23.62], [-0.0, 4.76, 25.28], [-15.21, 3.58, 25.29], [-15.21, 2.38, 26.96], [-0.01, 1.23, 26.96], [-0.02, 4.54, 28.29], [-15.23, 3.54, 28.7], [-0.18, 2.61, 47.19], [-15.57, 0.11, 46.9], [-14.19, 2.6, 46.49], [-1.37, 2.3, 46.19], [-1.33, 0.65, 45.81], [-1.04, 3.04, 44.7], [-0.88, 4.67, 44.39], [-16.2, 0.17, 44.19], [-14.87, 2.5, 43.57], [-1.88, 0.25, 43.2], [-15.99, 2.68, 41.23], [-0.78, 0.32, 40.89], [-2.12, 2.62, 40.36], [-14.93, 2.96, 40.06], [-15.03, 4.59, 39.69], [-15.37, 2.2, 38.64], [-15.48, 0.57, 38.27], [-0.13, 0.3, 37.99], [-1.46, 2.74, 37.45], [-14.43, 0.24, 37.1], [-0.29, 2.54, 35.21], [-15.63, 0.08, 34.9], [-14.25, 2.57, 34.44], [-1.42, 2.22, 34.12], [-1.36, 0.57, 33.82], [-1.03, 2.96, 32.68], [-0.96, 4.62, 32.35], [-16.3, 0.12, 32.12], [-15.05, 2.36, 31.65], [-2.09, 0.19, 31.31], [-11.44, 2.61, 47.19], [-9.94, 0.11, 46.9], [-8.55, 2.6, 46.49], [-12.64, 2.3, 46.19], [-12.59, 0.65, 45.81], [-12.31, 3.04, 44.7], [-12.15, 4.67, 44.39], [-10.57, 0.17, 44.19], [-9.24, 2.5, 43.57], [-13.15, 0.25, 43.2], [-10.36, 2.68, 41.23], [-12.05, 0.32, 40.89], [-13.39, 2.62, 40.36], [-9.3, 2.96, 40.06], [-9.4, 4.59, 39.69], [-9.74, 2.2, 38.64], [-9.84, 0.57, 38.27], [-11.4, 0.3, 37.99], [-12.73, 2.74, 37.45], [-8.8, 0.24, 37.1], [-11.59, 2.62, 35.13], [-10.0, 0.2, 34.78], [-8.77, 2.79, 34.0], [-12.73, 2.28, 34.05], [-12.62, 0.65, 33.69], [-12.41, 3.04, 32.6], [-12.32, 4.68, 32.22], [-10.75, 0.13, 31.95], [-9.78, 2.46, 31.46], [-13.44, 0.28, 31.17], [-5.81, 2.61, 47.19], [-4.3, 0.11, 46.9], [-2.92, 2.6, 46.49], [-7.0, 2.3, 46.19], [-6.96, 0.65, 45.81], [-6.67, 3.04, 44.7], [-6.51, 4.67, 44.39], [-4.93, 0.17, 44.19], [-3.6, 2.5, 43.57], [-7.52, 0.25, 43.2], [-4.73, 2.68, 41.23], [-6.42, 0.32, 40.89], [-7.76, 2.62, 40.36], [-3.67, 2.96, 40.06], [-3.76, 4.59, 39.69], [-4.11, 2.2, 38.64], [-4.21, 0.57, 38.27], [-5.76, 0.3, 37.99], [-7.09, 2.74, 37.45], [-3.16, 0.24, 37.1], [-6.15, 2.6, 34.67], [-4.29, 0.12, 34.74], [-2.94, 2.56, 34.47], [-7.26, 2.49, 33.53], [-7.42, 0.97, 32.82], [-6.95, 3.34, 32.11], [-6.47, 0.1, 31.78], [-4.93, 0.29, 32.12], [-3.47, 2.43, 31.43], [-6.86, 0.54, 30.23]], "relaxed_positions_A": [[-11.83, 2.12, 7.09], [-13.52, 1.12, 6.57], [-13.52, 4.78, 8.39], [-11.83, 3.61, 8.41], [-11.83, 2.38, 10.11], [-13.52, 1.19, 10.09], [-13.52, 0.0, 11.79], [-11.83, 3.59, 11.79], [-11.83, 2.39, 13.48], [-13.52, 1.2, 13.48], [-13.52, 0.0, 15.17], [-11.83, 3.59, 15.17], [-11.83, 2.39, 16.86], [-13.52, 1.2, 16.86], [-13.52, 4.78, 18.55], [-11.83, 3.59, 18.55], [-11.83, 2.39, 20.24], [-13.52, 1.2, 20.24], [-13.52, 0.0, 21.93], [-11.83, 3.59, 21.93], [-11.83, 2.39, 23.62], [-13.52, 1.2, 23.62], [-13.52, 4.77, 25.29], [-11.83, 3.58, 25.3], [-11.82, 2.39, 26.98], [-13.51, 1.22, 26.98], [-13.51, 4.54, 28.35], [-11.84, 3.5, 28.81], [-8.45, 2.12, 7.09], [-10.14, 1.12, 6.57], [-10.14, 4.78, 8.39], [-8.45, 3.61, 8.41], [-8.45, 2.38, 10.11], [-10.14, 1.19, 10.09], [-10.14, 0.0, 11.79], [-8.45, 3.59, 11.79], [-8.45, 2.39, 13.48], [-10.14, 1.2, 13.48], [-10.14, 0.0, 15.17], [-8.45, 3.59, 15.17], [-8.45, 2.39, 16.86], [-10.14, 1.2, 16.86], [-10.14, 4.78, 18.55], [-8.45, 3.59, 18.55], [-8.45, 2.39, 20.24], [-10.14, 1.2, 20.24], [-10.14, 0.0, 21.93], [-8.45, 3.59, 21.93], [-8.45, 2.39, 23.62], [-10.14, 1.2, 23.62], [-10.13, 4.76, 25.29], [-8.43, 3.58, 25.32], [-8.44, 2.38, 26.99], [-10.13, 1.22, 26.98], [-10.15, 4.51, 28.29], [-8.48, 3.5, 28.75], [-5.07, 2.12, 7.09], [-6.76, 1.12, 6.57], [-6.76, 4.78, 8.39], [-5.07, 3.61, 8.41], [-5.07, 2.38, 10.11], [-6.76, 1.19, 10.09], [-6.76, 0.0, 11.79], [-5.07, 3.59, 11.79], [-5.07, 2.39, 13.48], [-6.76, 1.2, 13.48], [-6.76, 0.0, 15.17], [-5.07, 3.59, 15.17], [-5.07, 2.39, 16.86], [-6.76, 1.2, 16.86], [-6.76, 4.78, 18.55], [-5.07, 3.59, 18.55], [-5.07, 2.39, 20.24], [-6.76, 1.2, 20.24], [-6.76, 0.0, 21.93], [-5.07, 3.59, 21.93], [-5.07, 2.39, 23.62], [-6.76, 1.2, 23.62], [-6.76, 0.02, 25.36], [-5.09, 3.58, 25.32], [-5.09, 2.4, 27.02], [-6.76, 1.18, 27.14], [-6.78, 4.74, 28.94], [-5.05, 3.52, 28.81], [-1.69, 2.12, 7.09], [-3.38, 1.12, 6.57], [-3.38, 4.78, 8.39], [-1.69, 3.61, 8.41], [-1.69, 2.38, 10.11], [-3.38, 1.19, 10.09], [-3.38, 0.0, 11.79], [-1.69, 3.59, 11.79], [-1.69, 2.39, 13.48], [-3.38, 1.2, 13.48], [-3.38, 0.0, 15.17], [-1.69, 3.59, 15.17], [-1.69, 2.39, 16.86], [-3.38, 1.2, 16.86], [-3.38, 4.78, 18.55], [-1.69, 3.59, 18.55], [-1.69, 2.39, 20.24], [-3.38, 1.2, 20.24], [-3.38, 0.0, 21.93], [-1.69, 3.59, 21.93], [-1.69, 2.39, 23.62], [-3.38, 1.2, 23.62], [-3.39, 4.77, 25.29], [-1.7, 3.59, 25.29], [-1.69, 2.39, 26.96], [-3.39, 1.22, 26.99], [-3.37, 4.5, 28.31], [-1.67, 3.49, 28.77], [-15.21, 2.12, 7.09], [-0.0, 1.12, 6.57], [-0.0, 4.78, 8.39], [-15.21, 3.61, 8.41], [-15.21, 2.38, 10.11], [-16.9, 1.19, 10.09], [0.0, 0.0, 11.79], [-15.21, 3.59, 11.79], [-15.21, 2.39, 13.48], [0.0, 1.2, 13.48], [0.0, 0.0, 15.17], [-15.21, 3.59, 15.17], [-15.21, 2.39, 16.86], [0.0, 1.2, 16.86], [0.0, 4.78, 18.55], [-15.21, 3.59, 18.55], [-15.21, 2.39, 20.24], [0.0, 1.2, 20.24], [0.0, 0.0, 21.93], [-15.21, 3.59, 21.93], [-15.21, 2.39, 23.62], [0.0, 1.2, 23.62], [-0.0, 4.76, 25.28], [-15.21, 3.58, 25.29], [-15.21, 2.37, 26.95], [-0.01, 1.22, 26.96], [-0.02, 4.52, 28.27], [-15.22, 3.54, 28.72], [-0.16, 2.62, 47.2], [-15.56, 0.12, 46.91], [-14.17, 2.61, 46.49], [-1.35, 2.31, 46.19], [-1.31, 0.66, 45.81], [-1.02, 3.05, 44.71], [-0.86, 4.68, 44.4], [-16.19, 0.18, 44.19], [-14.86, 2.51, 43.57], [-1.87, 0.26, 43.21], [-15.98, 2.69, 41.23], [-0.77, 0.33, 40.89], [-2.11, 2.63, 40.36], [-14.92, 2.97, 40.07], [-15.01, 4.6, 39.69], [-15.36, 2.21, 38.65], [-15.46, 0.58, 38.27], [-0.12, 0.3, 37.99], [-1.45, 2.75, 37.46], [-14.41, 0.25, 37.11], [-0.28, 2.54, 35.21], [-15.62, 0.08, 34.9], [-14.24, 2.55, 34.48], [-1.42, 2.21, 34.14], [-1.37, 0.57, 33.83], [-1.06, 2.96, 32.7], [-0.97, 4.62, 32.36], [-16.31, 0.11, 32.15], [-15.06, 2.36, 31.68], [-2.09, 0.2, 31.31], [-11.43, 2.62, 47.2], [-9.92, 0.12, 46.91], [-8.54, 2.61, 46.49], [-12.62, 2.31, 46.19], [-12.58, 0.66, 45.81], [-12.29, 3.05, 44.71], [-12.13, 4.68, 44.4], [-10.55, 0.18, 44.19], [-9.22, 2.51, 43.57], [-13.14, 0.26, 43.21], [-10.35, 2.69, 41.23], [-12.03, 0.33, 40.89], [-13.38, 2.63, 40.36], [-9.28, 2.97, 40.07], [-9.38, 4.6, 39.69], [-9.72, 2.21, 38.65], [-9.83, 0.58, 38.27], [-11.38, 0.3, 37.99], [-12.71, 2.75, 37.46], [-8.78, 0.25, 37.11], [-11.57, 2.6, 35.14], [-9.99, 0.19, 34.79], [-8.76, 2.77, 34.04], [-12.72, 2.26, 34.08], [-12.62, 0.63, 33.72], [-12.42, 3.01, 32.62], [-12.32, 4.66, 32.24], [-10.74, 0.09, 31.97], [-9.76, 2.42, 31.49], [-13.44, 0.27, 31.2], [-5.8, 2.62, 47.2], [-4.29, 0.12, 46.91], [-2.9, 2.61, 46.49], [-6.99, 2.31, 46.19], [-6.95, 0.66, 45.81], [-6.66, 3.05, 44.71], [-6.5, 4.68, 44.4], [-4.92, 0.18, 44.19], [-3.59, 2.51, 43.57], [-7.5, 0.26, 43.21], [-4.71, 2.69, 41.23], [-6.4, 0.33, 40.89], [-7.74, 2.63, 40.36], [-3.65, 2.97, 40.07], [-3.75, 4.6, 39.69], [-4.09, 2.21, 38.65], [-4.19, 0.58, 38.27], [-5.75, 0.3, 37.99], [-7.08, 2.75, 37.46], [-3.15, 0.25, 37.11], [-6.13, 2.59, 34.69], [-4.3, 0.12, 34.76], [-2.94, 2.56, 34.52], [-7.25, 2.47, 33.56], [-7.41, 0.95, 32.86], [-6.95, 3.32, 32.14], [-6.47, 0.08, 31.8], [-4.93, 0.25, 32.15], [-3.51, 2.43, 31.48], [-6.88, 0.53, 30.26]], "largest_force_eV_per_A": 0.033}, "notes_on_the_results": {"warnings": ["In the slab of BaSiO₃, the elements' potentials have shifted from the bulk's by amounts that differ by 0.28 eV, and their mean places its edges."]}, "run_times": ["structure search with the learned potential PET-MAD and D3 (230 atoms): 600 s on 16 vCPUs (AMD EPYC).", "r²SCAN+rVV10 potentials and edges of a bulk crystal in our DFT code, 2 runs (2 to 20 atoms): 4 to 14 s each on 16 vCPUs (AMD EPYC).", "HSE06 band edges of a bulk crystal in our DFT code, 2 runs (2 to 20 atoms): 8 to 12 s each on 16 vCPUs (AMD EPYC, Intel Xeon).", "r²SCAN+rVV10 relaxation of a slab in our DFT code, 3 runs (90 to 230 atoms): 101 to 883 s each on 16 vCPUs (AMD EPYC, Intel Xeon).", "r²SCAN+rVV10 single point of a slab in our DFT code, 3 runs (90 to 230 atoms): 139 to 553 s each on 16 vCPUs (Intel Xeon)."]}